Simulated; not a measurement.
{"series": "Thermal ALD from Ni(dmap)2 and SiCl4 and then H2", "what_changes": "the film or its face", "about": "These values are gathered from the members' own records, and the series may have further members that aren't given here. A pair of members is compared in the methods that have both. The methods disagree on it if two put it in opposite orders, each by more than any stated margin, and it's otherwise too close to tell if one is within that margin. Signs are counted likewise. A percentage is null where the mean size is within the margin. Agreement between methods doesn't show that they're right.", "quantities": [{"quantity": "the lowest temperature at which the precursor by itself goes on depositing its metal, or a carbide, nitride, oxide or phosphide of it, in K", "methods_and_checks": ["Our own mean-field simulations of thermal ALD on one face of the film, every 25 °C from 50 to 650 °C, with rate constants from plane-wave DFT: rev-vdW-DF2's structures and vibrations, and each functional's single points. Doses are 10 Pa of the precursor for 2 s and 100 Pa of each co-reactant for 10 s. optB88-vdW is close kin to rev-vdW-DF2, and RPBE has no dispersion, which can give a molecule a false barrier to landing. The model has only the film's own surface and buries free carbon only where a quantity says so, so it can miss the decomposition that ends a real window. It assumes that by-products never return, so that an uphill cycle can run, that a dose of Si or B limits itself, and that just one layer of a compound film can react in a cycle, and mixes freely. It also assumes that H and a co-reactant's own species don't crowd the precursor's, though in DFT's layers they do. Many windows rest on that, so a note gives rev-vdW-DF2's value with shared crowding where it differs. Each cycle has its own list of steps, whose choice can change a carbon-bearing precursor's growth hundreds of times, and decide whether there is any. A full layer can jam, since a step's products need their whole size in it, which can give a false lack of growth. Growth can be very sensitive to those sizes: making one residue 7% smaller cut one cycle's a hundredfold, and giving fragments that differ only in H their own sizes, in place of one, moved some onsets by over 200 K, in several functionals alike. Growth counts as the film's where it's near its composition, the precursor doesn't go on depositing with its residues, and no one foreign solid stays favoured, with over one atom a nm² of its foreign elements on the face, through all the doses (in unlimited growth, the precursor's) of the last cycle, or of most of the last ones where they swing. One usually is after some dose, so a real film may be impure. Growth doesn't count as self-limited where a longer dose of the precursor, or of a co-reactant with Al or Zn, was found to raise the deposit steeply, to several layers. All four functionals put every checked deposition from a halide, a carbonyl or RuO4 too far uphill, by about half of its enthalpy's mean size, so a lack of growth, or etching, may be false even where they agree. This model missed our pass mark against published processes (70% of each outcome right, and temperatures within 50 K, better than guessing their median and 75% in order). So did an earlier version, whose cases guided its changes. It ran at its own doses, on flat faces, and is fitted to no case, but wasn't built blind to any. Growth counted, self-limited or not, at any temperature that the paper tried, unless one foreign solid stayed favoured. The figures are rev-vdW-DF2's. Its new cases are too few for a pass. Of 6 processes that grew the metal, it grew it in 3, but all of those are just old cases with one more dose. In 6 that grew an oxide or a nitride, it grew no metal, but nothing else either. For 7 precursors, its temperatures of decomposition were a mean 219 K from the published ones (42% of the absolute temperature; +162 K with its sign), or 120 K (23%; +40 K) if their carbon can become graphite, against 85 K for guessing their median. Many of the published ones are only upper bounds, and one is disputed. On the old cases, which are no test of the changes, it grew the metal in 19 of the 24 that did (RPBE in 4, and rev-vdW-DF2 in 2 if every adsorbate crowds every other), and wrongly in 3 of the 11 that didn't. It was off by 78 K (16%; +58 K) in 18 lowest reported temperatures of growth, against 47 K for guessing, and by 267 K (50%; +255 K) in 8 of decomposition, or 126 K (24%; +37 K) with graphite, against 86 K. Temperatures outside 50 to 650 °C count as those ends, and without graphite 9 of the 15 precursors didn't decompose below 650 °C. Most of the processes that grew the metal burn the ligands of Ru, Rh or Ir, and none confirms the model's growth from a chloride, or of a silicide or an aluminide. The model also missed our pass mark on published processes for Co, Cu, Ni, Pt, W and four nitrides, with no silicide or aluminide among them. They were listed beforehand, but the model was then changed after runs on closely related cycles, and a few weren't calculated. In rev-vdW-DF2 it grew the metal in 13 of 15 that did (7 if every adsorbate crowds every other, and 4 in RPBE), though two of those were only a Cu precursor's own decomposition. The count stayed at 13 until more of nitrogen's steps were added, which made it 14, but that came after these results had been seen, so the gain is no test. It grew the metal in just 2 of 12 more that had been set aside as poorer tests. It grew a conducting nitride in 2 of 10 that did, and only from 450 °C. Of 28 that gave an oxide, another nitride or nothing, it wrongly grew the conductor in 11 (4 with that crowding), and nothing in 14. With O₂ or O₃ as the only co-reactant, all 12 processes of Co, Cu, Ni and W really gave oxides, but it gave the metal in 7. It was off by a mean 122 K (23% of the absolute temperature; +89 K with its sign) in 11 lowest reported temperatures of growth, most of all on the nitrides, against 79 K for guessing their median. In 11 temperatures of decomposition, many only bounds and none on Cu or Ni, it was off by 264 K (51%; +264 K), or 135 K (26%; +84 K) with graphite, against 66 K. Those figures count as 650 °C the 2 that didn't grow below that, and the 7 that didn't decompose (1 with graphite)."], "members": [{"member": "NiSi(010)", "note": "Any metal from the precursor by itself grows at this compound face's rates, though it would soon cover the face, so such growth may be false. As the precursor lands, a ligand already lets go of much of its hold on the metal, so its binding includes that, and its first barriers aren't those of the whole molecule. Whether a search finds such a form is partly chance, and can make similar precursors' binding differ by over 2 eV. The precursor's carbon has no sink in the model's main runs, so any that stays shuts the face, and limits the growth by assumption. A lack of deposition by the precursor alone, or a window's upper end, is therefore no sign that it's stable. In the other limit, if its carbon can also become graphite with no barrier, which may be too easy, the precursor alone first goes on depositing at 200 °C in rev-vdW-DF2. Only bare C atoms and chains become graphite, so any other fragments can jam the face, and delay that by over 100 K. Near or below the simulated amounts of Ni* and O*, DFT's layers rebuild the face or react, so their saturation is unsure, and a real face may go on reacting.", "rev-vdW-DF2": 473.0, "r²SCAN+rVV10": 498.0, "optB88-vdW": 473.0, "RPBE": 498.0}, {"member": "NiSi(111)", "note": "No temperature can be given in rev-vdW-DF2, r²SCAN+rVV10, optB88-vdW and RPBE. As the precursor lands, a ligand already lets go of much of its hold on the metal, so its binding includes that, and its first barriers aren't those of the whole molecule. Whether a search finds such a form is partly chance, and can make similar precursors' binding differ by over 2 eV. The precursor's carbon has no sink in the model's main runs, so any that stays shuts the face, and limits the growth by assumption. A lack of deposition by the precursor alone, or a window's upper end, is therefore no sign that it's stable. In the other limit, if its carbon can also become graphite with no barrier, which may be too easy, the precursor alone still stops up to 650 °C in rev-vdW-DF2. Other residues, or fragments that don't reach bare C, can still shut the face, so that is no sign of stability either. Near or below the simulated amounts of O*, DFT's layers rebuild the face or react, so their saturation is unsure, and a real face may go on reacting."}, {"member": "NiSi₂(111)", "note": "No temperature can be given in RPBE. With shared crowding, none. Any metal from the precursor by itself grows at this compound face's rates, though it would soon cover the face, so such growth may be false. The precursor's carbon has no sink in the model's main runs, so any that stays shuts the face, and limits the growth by assumption. A lack of deposition by the precursor alone, or a window's upper end, is therefore no sign that it's stable. In the other limit, if its carbon can also become graphite with no barrier, which may be too easy, the precursor alone still stops up to 650 °C in rev-vdW-DF2. Other residues, or fragments that don't reach bare C, can still shut the face, so that is no sign of stability either. Near or below the simulated amounts of O*, DFT's layers rebuild the face or react, so their saturation is unsure, and a real face may go on reacting.", "rev-vdW-DF2": 823.0, "r²SCAN+rVV10": 898.0, "optB88-vdW": 848.0}, {"member": "δ-Ni₂Si(100)", "note": "No temperature can be given in RPBE. With shared crowding, 323 K. Any metal from the precursor by itself grows at this compound face's rates, though it would soon cover the face, so such growth may be false. The precursor's carbon has no sink in the model's main runs, so any that stays shuts the face, and limits the growth by assumption. A lack of deposition by the precursor alone, or a window's upper end, is therefore no sign that it's stable. In the other limit, if its carbon can also become graphite with no barrier, which may be too easy, the precursor alone first goes on depositing at 425 °C in rev-vdW-DF2. Only bare C atoms and chains become graphite, so any other fragments can jam the face, and delay that by over 100 K.", "rev-vdW-DF2": 698.0, "r²SCAN+rVV10": 748.0, "optB88-vdW": 723.0}], "agreement": {"margin": 25.0, "all methods but RPBE": {"on_each_member's_sign": {"agree": 3, "disagree": 0}, "on_each_pair's_order": {"agree": 3, "disagree": 0}}, "all methods": {"on_each_member's_sign": {"agree": 3, "disagree": 0}, "on_each_pair's_order": {"agree": 3, "disagree": 0}}, "r²SCAN+rVV10 against rev-vdW-DF2": {"on_each_member's_sign": {"agree": 3, "disagree": 0}, "on_each_pair's_order": {"agree": 3, "disagree": 0}, "mean_difference": 50.0, "mean_absolute_difference_as_percent_of_the_mean_size": 7.5, "mean_absolute_difference_in_changes_between_members_as_percent_of_their_mean_size": 14.3}, "optB88-vdW against rev-vdW-DF2": {"on_each_member's_sign": {"agree": 3, "disagree": 0}, "on_each_pair's_order": {"agree": 3, "disagree": 0}, "mean_difference": 16.7, "mean_absolute_difference_as_percent_of_the_mean_size": 2.5, "mean_absolute_difference_in_changes_between_members_as_percent_of_their_mean_size": 7.1}}}, {"quantity": "the lowest temperature at which one dose of the precursor by itself leaves a C atom a nm² in broken ligands, in K", "methods_and_checks": ["Our own mean-field simulations of thermal ALD on one face of the film, every 25 °C from 50 to 650 °C, with rate constants from plane-wave DFT: rev-vdW-DF2's structures and vibrations, and each functional's single points. Doses are 10 Pa of the precursor for 2 s and 100 Pa of each co-reactant for 10 s. optB88-vdW is close kin to rev-vdW-DF2, and RPBE has no dispersion, which can give a molecule a false barrier to landing. The model has only the film's own surface and buries free carbon only where a quantity says so, so it can miss the decomposition that ends a real window. It assumes that by-products never return, so that an uphill cycle can run, that a dose of Si or B limits itself, and that just one layer of a compound film can react in a cycle, and mixes freely. It also assumes that H and a co-reactant's own species don't crowd the precursor's, though in DFT's layers they do. Many windows rest on that, so a note gives rev-vdW-DF2's value with shared crowding where it differs. Each cycle has its own list of steps, whose choice can change a carbon-bearing precursor's growth hundreds of times, and decide whether there is any. A full layer can jam, since a step's products need their whole size in it, which can give a false lack of growth. Growth can be very sensitive to those sizes: making one residue 7% smaller cut one cycle's a hundredfold, and giving fragments that differ only in H their own sizes, in place of one, moved some onsets by over 200 K, in several functionals alike. Growth counts as the film's where it's near its composition, the precursor doesn't go on depositing with its residues, and no one foreign solid stays favoured, with over one atom a nm² of its foreign elements on the face, through all the doses (in unlimited growth, the precursor's) of the last cycle, or of most of the last ones where they swing. One usually is after some dose, so a real film may be impure. Growth doesn't count as self-limited where a longer dose of the precursor, or of a co-reactant with Al or Zn, was found to raise the deposit steeply, to several layers. All four functionals put every checked deposition from a halide, a carbonyl or RuO4 too far uphill, by about half of its enthalpy's mean size, so a lack of growth, or etching, may be false even where they agree. This model missed our pass mark against published processes (70% of each outcome right, and temperatures within 50 K, better than guessing their median and 75% in order). So did an earlier version, whose cases guided its changes. It ran at its own doses, on flat faces, and is fitted to no case, but wasn't built blind to any. Growth counted, self-limited or not, at any temperature that the paper tried, unless one foreign solid stayed favoured. The figures are rev-vdW-DF2's. Its new cases are too few for a pass. Of 6 processes that grew the metal, it grew it in 3, but all of those are just old cases with one more dose. In 6 that grew an oxide or a nitride, it grew no metal, but nothing else either. For 7 precursors, its temperatures of decomposition were a mean 219 K from the published ones (42% of the absolute temperature; +162 K with its sign), or 120 K (23%; +40 K) if their carbon can become graphite, against 85 K for guessing their median. Many of the published ones are only upper bounds, and one is disputed. On the old cases, which are no test of the changes, it grew the metal in 19 of the 24 that did (RPBE in 4, and rev-vdW-DF2 in 2 if every adsorbate crowds every other), and wrongly in 3 of the 11 that didn't. It was off by 78 K (16%; +58 K) in 18 lowest reported temperatures of growth, against 47 K for guessing, and by 267 K (50%; +255 K) in 8 of decomposition, or 126 K (24%; +37 K) with graphite, against 86 K. Temperatures outside 50 to 650 °C count as those ends, and without graphite 9 of the 15 precursors didn't decompose below 650 °C. Most of the processes that grew the metal burn the ligands of Ru, Rh or Ir, and none confirms the model's growth from a chloride, or of a silicide or an aluminide. The model also missed our pass mark on published processes for Co, Cu, Ni, Pt, W and four nitrides, with no silicide or aluminide among them. They were listed beforehand, but the model was then changed after runs on closely related cycles, and a few weren't calculated. In rev-vdW-DF2 it grew the metal in 13 of 15 that did (7 if every adsorbate crowds every other, and 4 in RPBE), though two of those were only a Cu precursor's own decomposition. The count stayed at 13 until more of nitrogen's steps were added, which made it 14, but that came after these results had been seen, so the gain is no test. It grew the metal in just 2 of 12 more that had been set aside as poorer tests. It grew a conducting nitride in 2 of 10 that did, and only from 450 °C. Of 28 that gave an oxide, another nitride or nothing, it wrongly grew the conductor in 11 (4 with that crowding), and nothing in 14. With O₂ or O₃ as the only co-reactant, all 12 processes of Co, Cu, Ni and W really gave oxides, but it gave the metal in 7. It was off by a mean 122 K (23% of the absolute temperature; +89 K with its sign) in 11 lowest reported temperatures of growth, most of all on the nitrides, against 79 K for guessing their median. In 11 temperatures of decomposition, many only bounds and none on Cu or Ni, it was off by 264 K (51%; +264 K), or 135 K (26%; +84 K) with graphite, against 66 K. Those figures count as 650 °C the 2 that didn't grow below that, and the 7 that didn't decompose (1 with graphite)."], "members": [{"member": "NiSi(010)", "note": "Perhaps lower in rev-vdW-DF2, r²SCAN+rVV10, optB88-vdW and RPBE. With shared crowding, 398 K. Any metal from the precursor by itself grows at this compound face's rates, though it would soon cover the face, so such growth may be false. As the precursor lands, a ligand already lets go of much of its hold on the metal, so its binding includes that, and its first barriers aren't those of the whole molecule. Whether a search finds such a form is partly chance, and can make similar precursors' binding differ by over 2 eV. The precursor's carbon has no sink in the model's main runs, so any that stays shuts the face, and limits the growth by assumption. A lack of deposition by the precursor alone, or a window's upper end, is therefore no sign that it's stable. In the other limit, if its carbon can also become graphite with no barrier, which may be too easy, the precursor alone first goes on depositing at 200 °C in rev-vdW-DF2. Only bare C atoms and chains become graphite, so any other fragments can jam the face, and delay that by over 100 K. Near or below the simulated amounts of Ni* and O*, DFT's layers rebuild the face or react, so their saturation is unsure, and a real face may go on reacting.", "rev-vdW-DF2": 323.0, "r²SCAN+rVV10": 323.0, "optB88-vdW": 323.0, "RPBE": 323.0}, {"member": "NiSi(111)", "note": "Perhaps lower in rev-vdW-DF2, r²SCAN+rVV10 and optB88-vdW. With shared crowding, 448 K. As the precursor lands, a ligand already lets go of much of its hold on the metal, so its binding includes that, and its first barriers aren't those of the whole molecule. Whether a search finds such a form is partly chance, and can make similar precursors' binding differ by over 2 eV. The precursor's carbon has no sink in the model's main runs, so any that stays shuts the face, and limits the growth by assumption. A lack of deposition by the precursor alone, or a window's upper end, is therefore no sign that it's stable. In the other limit, if its carbon can also become graphite with no barrier, which may be too easy, the precursor alone still stops up to 650 °C in rev-vdW-DF2. Other residues, or fragments that don't reach bare C, can still shut the face, so that is no sign of stability either. Near or below the simulated amounts of O*, DFT's layers rebuild the face or react, so their saturation is unsure, and a real face may go on reacting.", "rev-vdW-DF2": 323.0, "r²SCAN+rVV10": 323.0, "optB88-vdW": 323.0}, {"member": "NiSi₂(111)", "note": "None up to 923 K in RPBE. Perhaps lower in rev-vdW-DF2, r²SCAN+rVV10 and optB88-vdW. With shared crowding, 473 K. Any metal from the precursor by itself grows at this compound face's rates, though it would soon cover the face, so such growth may be false. The precursor's carbon has no sink in the model's main runs, so any that stays shuts the face, and limits the growth by assumption. A lack of deposition by the precursor alone, or a window's upper end, is therefore no sign that it's stable. In the other limit, if its carbon can also become graphite with no barrier, which may be too easy, the precursor alone still stops up to 650 °C in rev-vdW-DF2. Other residues, or fragments that don't reach bare C, can still shut the face, so that is no sign of stability either. Near or below the simulated amounts of O*, DFT's layers rebuild the face or react, so their saturation is unsure, and a real face may go on reacting.", "rev-vdW-DF2": 323.0, "r²SCAN+rVV10": 323.0, "optB88-vdW": 323.0}, {"member": "δ-Ni₂Si(100)", "note": "None up to 923 K in RPBE. Perhaps lower in rev-vdW-DF2, r²SCAN+rVV10 and optB88-vdW. With shared crowding, 373 K. Any metal from the precursor by itself grows at this compound face's rates, though it would soon cover the face, so such growth may be false. The precursor's carbon has no sink in the model's main runs, so any that stays shuts the face, and limits the growth by assumption. A lack of deposition by the precursor alone, or a window's upper end, is therefore no sign that it's stable. In the other limit, if its carbon can also become graphite with no barrier, which may be too easy, the precursor alone first goes on depositing at 425 °C in rev-vdW-DF2. Only bare C atoms and chains become graphite, so any other fragments can jam the face, and delay that by over 100 K.", "rev-vdW-DF2": 323.0, "r²SCAN+rVV10": 323.0, "optB88-vdW": 323.0}]}, {"quantity": "the lowest temperature at which the precursor by itself goes on depositing if its carbon can also become graphite with no barrier, in K", "methods_and_checks": ["Our own mean-field simulations of thermal ALD on one face of the film, every 25 °C from 50 to 650 °C, with rate constants from plane-wave DFT: rev-vdW-DF2's structures and vibrations, and each functional's single points. Doses are 10 Pa of the precursor for 2 s and 100 Pa of each co-reactant for 10 s. optB88-vdW is close kin to rev-vdW-DF2, and RPBE has no dispersion, which can give a molecule a false barrier to landing. The model has only the film's own surface and buries free carbon only where a quantity says so, so it can miss the decomposition that ends a real window. It assumes that by-products never return, so that an uphill cycle can run, that a dose of Si or B limits itself, and that just one layer of a compound film can react in a cycle, and mixes freely. It also assumes that H and a co-reactant's own species don't crowd the precursor's, though in DFT's layers they do. Many windows rest on that, so a note gives rev-vdW-DF2's value with shared crowding where it differs. Each cycle has its own list of steps, whose choice can change a carbon-bearing precursor's growth hundreds of times, and decide whether there is any. A full layer can jam, since a step's products need their whole size in it, which can give a false lack of growth. Growth can be very sensitive to those sizes: making one residue 7% smaller cut one cycle's a hundredfold, and giving fragments that differ only in H their own sizes, in place of one, moved some onsets by over 200 K, in several functionals alike. Growth counts as the film's where it's near its composition, the precursor doesn't go on depositing with its residues, and no one foreign solid stays favoured, with over one atom a nm² of its foreign elements on the face, through all the doses (in unlimited growth, the precursor's) of the last cycle, or of most of the last ones where they swing. One usually is after some dose, so a real film may be impure. Growth doesn't count as self-limited where a longer dose of the precursor, or of a co-reactant with Al or Zn, was found to raise the deposit steeply, to several layers. All four functionals put every checked deposition from a halide, a carbonyl or RuO4 too far uphill, by about half of its enthalpy's mean size, so a lack of growth, or etching, may be false even where they agree. This model missed our pass mark against published processes (70% of each outcome right, and temperatures within 50 K, better than guessing their median and 75% in order). So did an earlier version, whose cases guided its changes. It ran at its own doses, on flat faces, and is fitted to no case, but wasn't built blind to any. Growth counted, self-limited or not, at any temperature that the paper tried, unless one foreign solid stayed favoured. The figures are rev-vdW-DF2's. Its new cases are too few for a pass. Of 6 processes that grew the metal, it grew it in 3, but all of those are just old cases with one more dose. In 6 that grew an oxide or a nitride, it grew no metal, but nothing else either. For 7 precursors, its temperatures of decomposition were a mean 219 K from the published ones (42% of the absolute temperature; +162 K with its sign), or 120 K (23%; +40 K) if their carbon can become graphite, against 85 K for guessing their median. Many of the published ones are only upper bounds, and one is disputed. On the old cases, which are no test of the changes, it grew the metal in 19 of the 24 that did (RPBE in 4, and rev-vdW-DF2 in 2 if every adsorbate crowds every other), and wrongly in 3 of the 11 that didn't. It was off by 78 K (16%; +58 K) in 18 lowest reported temperatures of growth, against 47 K for guessing, and by 267 K (50%; +255 K) in 8 of decomposition, or 126 K (24%; +37 K) with graphite, against 86 K. Temperatures outside 50 to 650 °C count as those ends, and without graphite 9 of the 15 precursors didn't decompose below 650 °C. Most of the processes that grew the metal burn the ligands of Ru, Rh or Ir, and none confirms the model's growth from a chloride, or of a silicide or an aluminide. The model also missed our pass mark on published processes for Co, Cu, Ni, Pt, W and four nitrides, with no silicide or aluminide among them. They were listed beforehand, but the model was then changed after runs on closely related cycles, and a few weren't calculated. In rev-vdW-DF2 it grew the metal in 13 of 15 that did (7 if every adsorbate crowds every other, and 4 in RPBE), though two of those were only a Cu precursor's own decomposition. The count stayed at 13 until more of nitrogen's steps were added, which made it 14, but that came after these results had been seen, so the gain is no test. It grew the metal in just 2 of 12 more that had been set aside as poorer tests. It grew a conducting nitride in 2 of 10 that did, and only from 450 °C. Of 28 that gave an oxide, another nitride or nothing, it wrongly grew the conductor in 11 (4 with that crowding), and nothing in 14. With O₂ or O₃ as the only co-reactant, all 12 processes of Co, Cu, Ni and W really gave oxides, but it gave the metal in 7. It was off by a mean 122 K (23% of the absolute temperature; +89 K with its sign) in 11 lowest reported temperatures of growth, most of all on the nitrides, against 79 K for guessing their median. In 11 temperatures of decomposition, many only bounds and none on Cu or Ni, it was off by 264 K (51%; +264 K), or 135 K (26%; +84 K) with graphite, against 66 K. Those figures count as 650 °C the 2 that didn't grow below that, and the 7 that didn't decompose (1 with graphite)."], "members": [{"member": "NiSi(010)", "note": "Any metal from the precursor by itself grows at this compound face's rates, though it would soon cover the face, so such growth may be false. As the precursor lands, a ligand already lets go of much of its hold on the metal, so its binding includes that, and its first barriers aren't those of the whole molecule. Whether a search finds such a form is partly chance, and can make similar precursors' binding differ by over 2 eV. The precursor's carbon has no sink in the model's main runs, so any that stays shuts the face, and limits the growth by assumption. A lack of deposition by the precursor alone, or a window's upper end, is therefore no sign that it's stable. In the other limit, if its carbon can also become graphite with no barrier, which may be too easy, the precursor alone first goes on depositing at 200 °C in rev-vdW-DF2. Only bare C atoms and chains become graphite, so any other fragments can jam the face, and delay that by over 100 K. Near or below the simulated amounts of Ni* and O*, DFT's layers rebuild the face or react, so their saturation is unsure, and a real face may go on reacting.", "rev-vdW-DF2": 473.0, "r²SCAN+rVV10": 498.0, "optB88-vdW": 473.0, "RPBE": 498.0}, {"member": "NiSi(111)", "note": "No temperature can be given in rev-vdW-DF2, r²SCAN+rVV10, optB88-vdW and RPBE. As the precursor lands, a ligand already lets go of much of its hold on the metal, so its binding includes that, and its first barriers aren't those of the whole molecule. Whether a search finds such a form is partly chance, and can make similar precursors' binding differ by over 2 eV. The precursor's carbon has no sink in the model's main runs, so any that stays shuts the face, and limits the growth by assumption. A lack of deposition by the precursor alone, or a window's upper end, is therefore no sign that it's stable. In the other limit, if its carbon can also become graphite with no barrier, which may be too easy, the precursor alone still stops up to 650 °C in rev-vdW-DF2. Other residues, or fragments that don't reach bare C, can still shut the face, so that is no sign of stability either. Near or below the simulated amounts of O*, DFT's layers rebuild the face or react, so their saturation is unsure, and a real face may go on reacting."}, {"member": "NiSi₂(111)", "note": "No temperature can be given in rev-vdW-DF2, r²SCAN+rVV10, optB88-vdW and RPBE. Any metal from the precursor by itself grows at this compound face's rates, though it would soon cover the face, so such growth may be false. The precursor's carbon has no sink in the model's main runs, so any that stays shuts the face, and limits the growth by assumption. A lack of deposition by the precursor alone, or a window's upper end, is therefore no sign that it's stable. In the other limit, if its carbon can also become graphite with no barrier, which may be too easy, the precursor alone still stops up to 650 °C in rev-vdW-DF2. Other residues, or fragments that don't reach bare C, can still shut the face, so that is no sign of stability either. Near or below the simulated amounts of O*, DFT's layers rebuild the face or react, so their saturation is unsure, and a real face may go on reacting."}, {"member": "δ-Ni₂Si(100)", "note": "With shared crowding, 323 K. Any metal from the precursor by itself grows at this compound face's rates, though it would soon cover the face, so such growth may be false. The precursor's carbon has no sink in the model's main runs, so any that stays shuts the face, and limits the growth by assumption. A lack of deposition by the precursor alone, or a window's upper end, is therefore no sign that it's stable. In the other limit, if its carbon can also become graphite with no barrier, which may be too easy, the precursor alone first goes on depositing at 425 °C in rev-vdW-DF2. Only bare C atoms and chains become graphite, so any other fragments can jam the face, and delay that by over 100 K.", "rev-vdW-DF2": 698.0, "r²SCAN+rVV10": 748.0, "optB88-vdW": 698.0, "RPBE": 923.0}], "agreement": {"margin": 25.0, "all methods but RPBE": {"on_each_member's_sign": {"agree": 2, "disagree": 0}, "on_each_pair's_order": {"agree": 1, "disagree": 0}}, "all methods": {"on_each_member's_sign": {"agree": 2, "disagree": 0}, "on_each_pair's_order": {"agree": 1, "disagree": 0}}, "r²SCAN+rVV10 against rev-vdW-DF2": {"on_each_member's_sign": {"agree": 2, "disagree": 0}, "on_each_pair's_order": {"agree": 1, "disagree": 0}, "mean_difference": 37.5, "mean_absolute_difference_as_percent_of_the_mean_size": 6.4, "mean_absolute_difference_in_changes_between_members_as_percent_of_their_mean_size": 11.1}, "optB88-vdW against rev-vdW-DF2": {"on_each_member's_sign": {"agree": 2, "disagree": 0}, "on_each_pair's_order": {"agree": 1, "disagree": 0}, "mean_difference": 0.0, "mean_absolute_difference_as_percent_of_the_mean_size": 0.0, "mean_absolute_difference_in_changes_between_members_as_percent_of_their_mean_size": 0.0}, "RPBE against rev-vdW-DF2": {"on_each_member's_sign": {"agree": 2, "disagree": 0}, "on_each_pair's_order": {"agree": 1, "disagree": 0}, "mean_difference": 125.0, "mean_absolute_difference_as_percent_of_the_mean_size": 21.3, "mean_absolute_difference_in_changes_between_members_as_percent_of_their_mean_size": 88.9}}}, {"quantity": "the width of the film's window of self-limited growth up to 400 °C, in K (25 for each temperature in it)", "methods_and_checks": ["Our own mean-field simulations of thermal ALD on one face of the film, every 25 °C from 50 to 650 °C, with rate constants from plane-wave DFT: rev-vdW-DF2's structures and vibrations, and each functional's single points. Doses are 10 Pa of the precursor for 2 s and 100 Pa of each co-reactant for 10 s. optB88-vdW is close kin to rev-vdW-DF2, and RPBE has no dispersion, which can give a molecule a false barrier to landing. The model has only the film's own surface and buries free carbon only where a quantity says so, so it can miss the decomposition that ends a real window. It assumes that by-products never return, so that an uphill cycle can run, that a dose of Si or B limits itself, and that just one layer of a compound film can react in a cycle, and mixes freely. It also assumes that H and a co-reactant's own species don't crowd the precursor's, though in DFT's layers they do. Many windows rest on that, so a note gives rev-vdW-DF2's value with shared crowding where it differs. Each cycle has its own list of steps, whose choice can change a carbon-bearing precursor's growth hundreds of times, and decide whether there is any. A full layer can jam, since a step's products need their whole size in it, which can give a false lack of growth. Growth can be very sensitive to those sizes: making one residue 7% smaller cut one cycle's a hundredfold, and giving fragments that differ only in H their own sizes, in place of one, moved some onsets by over 200 K, in several functionals alike. Growth counts as the film's where it's near its composition, the precursor doesn't go on depositing with its residues, and no one foreign solid stays favoured, with over one atom a nm² of its foreign elements on the face, through all the doses (in unlimited growth, the precursor's) of the last cycle, or of most of the last ones where they swing. One usually is after some dose, so a real film may be impure. Growth doesn't count as self-limited where a longer dose of the precursor, or of a co-reactant with Al or Zn, was found to raise the deposit steeply, to several layers. All four functionals put every checked deposition from a halide, a carbonyl or RuO4 too far uphill, by about half of its enthalpy's mean size, so a lack of growth, or etching, may be false even where they agree. This model missed our pass mark against published processes (70% of each outcome right, and temperatures within 50 K, better than guessing their median and 75% in order). So did an earlier version, whose cases guided its changes. It ran at its own doses, on flat faces, and is fitted to no case, but wasn't built blind to any. Growth counted, self-limited or not, at any temperature that the paper tried, unless one foreign solid stayed favoured. The figures are rev-vdW-DF2's. Its new cases are too few for a pass. Of 6 processes that grew the metal, it grew it in 3, but all of those are just old cases with one more dose. In 6 that grew an oxide or a nitride, it grew no metal, but nothing else either. For 7 precursors, its temperatures of decomposition were a mean 219 K from the published ones (42% of the absolute temperature; +162 K with its sign), or 120 K (23%; +40 K) if their carbon can become graphite, against 85 K for guessing their median. Many of the published ones are only upper bounds, and one is disputed. On the old cases, which are no test of the changes, it grew the metal in 19 of the 24 that did (RPBE in 4, and rev-vdW-DF2 in 2 if every adsorbate crowds every other), and wrongly in 3 of the 11 that didn't. It was off by 78 K (16%; +58 K) in 18 lowest reported temperatures of growth, against 47 K for guessing, and by 267 K (50%; +255 K) in 8 of decomposition, or 126 K (24%; +37 K) with graphite, against 86 K. Temperatures outside 50 to 650 °C count as those ends, and without graphite 9 of the 15 precursors didn't decompose below 650 °C. Most of the processes that grew the metal burn the ligands of Ru, Rh or Ir, and none confirms the model's growth from a chloride, or of a silicide or an aluminide. The model also missed our pass mark on published processes for Co, Cu, Ni, Pt, W and four nitrides, with no silicide or aluminide among them. They were listed beforehand, but the model was then changed after runs on closely related cycles, and a few weren't calculated. In rev-vdW-DF2 it grew the metal in 13 of 15 that did (7 if every adsorbate crowds every other, and 4 in RPBE), though two of those were only a Cu precursor's own decomposition. The count stayed at 13 until more of nitrogen's steps were added, which made it 14, but that came after these results had been seen, so the gain is no test. It grew the metal in just 2 of 12 more that had been set aside as poorer tests. It grew a conducting nitride in 2 of 10 that did, and only from 450 °C. Of 28 that gave an oxide, another nitride or nothing, it wrongly grew the conductor in 11 (4 with that crowding), and nothing in 14. With O₂ or O₃ as the only co-reactant, all 12 processes of Co, Cu, Ni and W really gave oxides, but it gave the metal in 7. It was off by a mean 122 K (23% of the absolute temperature; +89 K with its sign) in 11 lowest reported temperatures of growth, most of all on the nitrides, against 79 K for guessing their median. In 11 temperatures of decomposition, many only bounds and none on Cu or Ni, it was off by 264 K (51%; +264 K), or 135 K (26%; +84 K) with graphite, against 66 K. Those figures count as 650 °C the 2 that didn't grow below that, and the 7 that didn't decompose (1 with graphite)."], "members": [{"member": "NiSi(010)", "note": "Any metal from the precursor by itself grows at this compound face's rates, though it would soon cover the face, so such growth may be false. As the precursor lands, a ligand already lets go of much of its hold on the metal, so its binding includes that, and its first barriers aren't those of the whole molecule. Whether a search finds such a form is partly chance, and can make similar precursors' binding differ by over 2 eV. The precursor's carbon has no sink in the model's main runs, so any that stays shuts the face, and limits the growth by assumption. A lack of deposition by the precursor alone, or a window's upper end, is therefore no sign that it's stable. In the other limit, if its carbon can also become graphite with no barrier, which may be too easy, the precursor alone first goes on depositing at 200 °C in rev-vdW-DF2. Only bare C atoms and chains become graphite, so any other fragments can jam the face, and delay that by over 100 K. Near or below the simulated amounts of Ni* and O*, DFT's layers rebuild the face or react, so their saturation is unsure, and a real face may go on reacting.", "rev-vdW-DF2": 0.0, "r²SCAN+rVV10": 0.0, "optB88-vdW": 0.0, "RPBE": 0.0}, {"member": "NiSi(111)", "note": "As the precursor lands, a ligand already lets go of much of its hold on the metal, so its binding includes that, and its first barriers aren't those of the whole molecule. Whether a search finds such a form is partly chance, and can make similar precursors' binding differ by over 2 eV. The precursor's carbon has no sink in the model's main runs, so any that stays shuts the face, and limits the growth by assumption. A lack of deposition by the precursor alone, or a window's upper end, is therefore no sign that it's stable. In the other limit, if its carbon can also become graphite with no barrier, which may be too easy, the precursor alone still stops up to 650 °C in rev-vdW-DF2. Other residues, or fragments that don't reach bare C, can still shut the face, so that is no sign of stability either. Near or below the simulated amounts of O*, DFT's layers rebuild the face or react, so their saturation is unsure, and a real face may go on reacting.", "rev-vdW-DF2": 0.0, "r²SCAN+rVV10": 0.0, "optB88-vdW": 0.0, "RPBE": 0.0}, {"member": "NiSi₂(111)", "note": "Any metal from the precursor by itself grows at this compound face's rates, though it would soon cover the face, so such growth may be false. The precursor's carbon has no sink in the model's main runs, so any that stays shuts the face, and limits the growth by assumption. A lack of deposition by the precursor alone, or a window's upper end, is therefore no sign that it's stable. In the other limit, if its carbon can also become graphite with no barrier, which may be too easy, the precursor alone still stops up to 650 °C in rev-vdW-DF2. Other residues, or fragments that don't reach bare C, can still shut the face, so that is no sign of stability either. Growth counts as self-limited at 600 to 625 °C in rev-vdW-DF2, though it's unlimited at a lower temperature. Only thresholds tell the two apart, so it may still rise in step with the dose. Near or below the simulated amounts of O*, DFT's layers rebuild the face or react, so their saturation is unsure, and a real face may go on reacting.", "rev-vdW-DF2": 0.0, "r²SCAN+rVV10": 0.0, "optB88-vdW": 0.0, "RPBE": 0.0}, {"member": "δ-Ni₂Si(100)", "note": "Any metal from the precursor by itself grows at this compound face's rates, though it would soon cover the face, so such growth may be false. The precursor's carbon has no sink in the model's main runs, so any that stays shuts the face, and limits the growth by assumption. A lack of deposition by the precursor alone, or a window's upper end, is therefore no sign that it's stable. In the other limit, if its carbon can also become graphite with no barrier, which may be too easy, the precursor alone first goes on depositing at 425 °C in rev-vdW-DF2. Only bare C atoms and chains become graphite, so any other fragments can jam the face, and delay that by over 100 K. At 100 °C in r²SCAN+rVV10 the cycles don't settle, but swing, and their mean is given. Such swings need the model's uniform layer, and may not be real.", "rev-vdW-DF2": 0.0, "r²SCAN+rVV10": 200.0, "optB88-vdW": 0.0, "RPBE": 0.0}], "agreement": {"margin": 25.0, "all methods but RPBE": {"on_each_member's_sign": {"agree": 0, "disagree": 0, "too_close_to_tell": 4}, "on_each_pair's_order": {"agree": 0, "disagree": 0, "too_close_to_tell": 6}}, "all methods": {"on_each_member's_sign": {"agree": 0, "disagree": 0, "too_close_to_tell": 4}, "on_each_pair's_order": {"agree": 0, "disagree": 0, "too_close_to_tell": 6}}, "r²SCAN+rVV10 against rev-vdW-DF2": {"on_each_member's_sign": {"agree": 0, "disagree": 0, "too_close_to_tell": 4}, "on_each_pair's_order": {"agree": 0, "disagree": 0, "too_close_to_tell": 6}, "mean_difference": 50.0, "mean_absolute_difference_as_percent_of_the_mean_size": null, "mean_absolute_difference_in_changes_between_members_as_percent_of_their_mean_size": null}, "optB88-vdW against rev-vdW-DF2": {"on_each_member's_sign": {"agree": 0, "disagree": 0, "too_close_to_tell": 4}, "on_each_pair's_order": {"agree": 0, "disagree": 0, "too_close_to_tell": 6}, "mean_difference": 0.0, "mean_absolute_difference_as_percent_of_the_mean_size": null, "mean_absolute_difference_in_changes_between_members_as_percent_of_their_mean_size": null}, "RPBE against rev-vdW-DF2": {"on_each_member's_sign": {"agree": 0, "disagree": 0, "too_close_to_tell": 4}, "on_each_pair's_order": {"agree": 0, "disagree": 0, "too_close_to_tell": 6}, "mean_difference": 0.0, "mean_absolute_difference_as_percent_of_the_mean_size": null, "mean_absolute_difference_in_changes_between_members_as_percent_of_their_mean_size": null}}}]}